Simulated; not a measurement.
{"formula": "RbGeAt3", "space_group": "P2_1/m", "property": "Bader charges", "method": {"name": "r²SCAN+rVV10, with Bader's analysis of the density", "program": "our DFT code", "known_error": "In our tests on over 100 crystals, our DFT code's and VASP's mean charges of an element differed by 0.01 e in the median, and by about 0.3 e at most, in perchlorates, where our DFT code's match a calculation with all the electrons."}, "notes": ["A Bader charge is not an oxidation state: in a salt it's usually smaller, and in an alloy it also counts how the atoms share the space.", "Our own script averages the atoms' charges, and gives any maximum of the density on a bond between two like atoms of a non-metal or metalloid to those atoms.", "The values leave out spin–orbit coupling.", "The remaining notes are on the crystal's structure and ground state.", "Nearly all the compounds of At from which the hull is built are copies of like elements' compounds, so a missing competing phase is likelier than usual.", "Spin–orbit coupling, left out unless a result names it, is strong in At. In our r²SCAN tests it raised four astatides' formation energies by 0.2 eV per At atom, lowered KAtF₄'s by as much, and narrowed the astatides' gaps by up to 0.9 eV.", "The gap in r²SCAN+rVV10 is typically 20 to 30% too narrow, by our tests.", "With spin–orbit coupling a gap in r²SCAN+rVV10 is usually too narrow, so it needn't be nearer the real one than the gap without."], "caution": "The crystal's structure or ground state is in some doubt; see the notes after the results.", "values": {"mean_charges_e": {"Rb": 0.83, "Ge": 0.53, "At": -0.45}, "mean_basin_volumes_Å3": {"Rb": 30.7, "Ge": 24.8, "At": 53.9}}, "structure": {"cell": {"a": 6.776, "b": 8.369, "c": 8.009, "beta": 106.97}, "sites": [["Rb", "2e", 0.2007, 0.25, 0.2945], ["Ge", "2e", 0.48, 0.25, 0.9264], ["At", "2e", 0.848, 0.25, 0.8389], ["At", "4f", 0.304, -0.01, 0.6975]], "relaxed_in": "r²SCAN+rVV10", "starting_structure": "a guess, made by putting other elements into a known structure and scaling its cell"}, "ground_state": {"method": "r²SCAN+rVV10", "program": "our DFT code", "energy_above_hull_meV_per_atom": 33, "magnetic_order": "none"}, "notes_on_the_results": {"notes": ["The remaining notes are on the crystal's structure and ground state.", "The crystal's relaxation moved far from the starting structure.", "The crystal lies 33 meV per atom above another structure of this formula, one built by analogy with a form of RbSnI₃, in space group Pnma."]}, "run_times": {"this_property": ["Our DFT code, r²SCAN+rVV10 single point with Bader charges (10 atoms, 90 k-points): 27 s on 16 vCPUs (Intel Xeon)."]}}